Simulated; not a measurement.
{"formula": "Fe5Al", "space_group": "C2/m", "property": "magnetocrystalline anisotropy and orbital moments", "method": {"name": "r²SCAN with spin–orbit coupling, in the projected form, by second variation, summed by tetrahedra, without the spins' canting", "program": "dft", "known_error": "On 20 ferromagnetic metals in our tests, given their measured structures and orders, it had the measured easy direction for 16 and the anisotropy constant within a factor of two for 10, but another order can reverse its sign. r²SCAN has no unique form for spins that can tilt. On 60 random magnets with small cells, in the DFT code but with smearing, older PAW data and coarser k-meshes, the spin–orbit part in its multicollinear form, which we trust less, differed from the projected form's by a median of 21%, and had the other sign for 6."}, "notes": ["Spin–orbit coupling is added to the collinear state by second variation. In r²SCAN the spin moments within atomic spheres are Fe1 2.72, Fe2 2.58, Fe3 2.67, Al −0.14 μB.", "The anisotropy field is 2K/M, the magnetic hardness is √(K/μ₀M²), and the bound on the energy product is for a coercivity as large as that field.", "The anisotropy is for 0 K, and includes the dipolar energy. We haven't tested the orbital moments against measurements.", "An element's sites are numbered as they come in the structure.", "The remaining notes are on the crystal's structure and ground state.", "r²SCAN can give a metal moments that are too large, or that the real one lacks, and can choose the wrong order."], "structure": {"cell": {"a": 8.645, "b": 4.07, "c": 5.021, "beta": 125.86}, "sites": [["Fe", "2a", 0, 0, 0], ["Fe", "4i", 0.3275, 0, 0.1506], ["Fe", "4i", 0.3398, 0, 0.6619], ["Al", "2c", 0, 0, 0.5]], "relaxed_in": "r²SCAN", "starting_structure": "a guess, made by putting other elements into another crystal's structure, and relaxing or resizing it with learned potentials"}, "values": {"anisotropy_constant_MJ_per_m3": 0.17, "anisotropy_energy_meV_per_magnetic_atom": 0.016, "easy_axis": "[0.41 0 1]", "hard_axis": "[1 0 −0.38]", "direction_is_clear_of_the_k_point_error": true, "anisotropy_field_T": 0.22, "magnetic_hardness_parameter": 0.23, "bound_on_the_energy_product_kJ_per_m3": 311, "spin_magnetisation_T": 2.02, "orbital_moments_μB": {"spins along [0.41 0 1]": {"Fe1": 0.052, "Fe2": 0.052, "Fe3": 0.048}, "spins along b": {"Fe1": 0.051, "Fe2": 0.048, "Fe3": 0.051}}}, "ground_state": {"method": "r²SCAN", "program": "dft", "energy_above_hull_meV_per_atom": 0, "magnetic_order": "ferromagnetic"}, "notes_on_the_results": {"notes": ["The easiest direction is [0.41 0 1]. Spins along b cost 0.0156 meV per magnetic atom more, and along [1 0 −0.38], the hardest, 0.0185. The barrier between the first two is K = 0.174 MJ/m³, to within about 0.019 from the k-points and how they are summed.", "In meV per magnetic atom, the energy along b less that along [0.41 0 1] is made of +0.0183 from spin–orbit coupling in second variation with smearing, +0.0006 from removing the smearing and −0.0033 from the dipolar fields between the atoms (without a sample's shape). Half the change in each element's spin–orbit energy is Fe +0.0177, Al +0.0003. That splits what two elements cause together equally between them, and would add up to the first part if second order were exact.", "Orbital moments are means over a site's atoms, projected on orthogonalised (Löwdin) atomic orbitals, in second variation, and positive where parallel to the atom's spin.", "The dipolar part is summed over the spin density of the run without spin–orbit coupling. It leaves out each atom's field on itself, taking an atom to be all the points that lie nearest to it. With touching spheres as the atoms, it would be −0.0034 meV per magnetic atom, in place of −0.0033.", "In its projected form, r²SCAN sees the spin density only along the direction that is being tested, so a tilt of the spins away from that direction has no exchange field. Symmetry lets the spins cant when they lie along some of these directions. The projected form leaves out the energy of that canting, which can exceed the whole anisotropy, and reverse its sign.", "The finest k-mesh has 4,800 points. The directions' energies are summed on it by tetrahedra, which have no smearing but converge more slowly with the k-mesh. The density, the spin and orbital moments and the elements' shares have a Gaussian smearing of 0.1 eV. The PAW data and the cutoff, of 561 eV, are the defaults of the DFT code.", "The remaining notes are on the crystal's structure and ground state.", "An estimate puts this formula's other structure higher. It rests on a stored DFT result in the DFT code's r²SCAN+rVV10, shifted by a fit to the scale of the DFT code's r²SCAN. Only the shift depends on a structure that a learned potential relaxed."]}, "run_times": {"this_property": ["r²SCAN single point (6 atoms, 600 k-points, spin-polarised): 34 s on 4 vCPUs (Intel Xeon).", "NumPy and SciPy, dipolar sum over the spin density: 3 s on 4 vCPUs (Intel Xeon).", "r²SCAN single point with force-theorem magnetic anisotropy, continued from the converged state (6 atoms, 600 k-points, 4,800-point k-mesh for the non-self-consistent bands, spin-polarised): 6.2 min on 4 vCPUs (Intel Xeon).", "Together these used 27 vCPU-minutes."]}}